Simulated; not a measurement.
{"formula": "KLaSiTe4", "space_group": "P2_1", "property": "orbital make-up of the electronic states", "method": {"name": "r²SCAN+rVV10, with Löwdin's projections of the states", "program": "our DFT code", "known_error": "In our tests on 61 crystals, our DFT code and VASP agreed within 0.05 eV on a centre and 1 point on a share nine times in ten, but another choice of orbitals often changes a share by 10 to 60% of itself, and typically moves a centre by 0.1 eV, or by 0.3 for an early metal's d and 0.7 for a metal's p."}, "notes": ["Our DFT code projects the states on free atoms' orbitals, made orthogonal by Löwdin's method, and our own script averages over energy, so counts and shares are approximate.", "A shell's centre is the mean energy of the middle 80% of its filled states, over all its element's atoms, and its marks are the means around their 10% and 90% points. Its count includes its share of the bonds, so a formally empty shell has one too.", "The shares of the highest filled and the lowest empty state are means over any states that are degenerate with them. Those within 0.3 eV can differ, since a flatter band nearby can outweigh that state.", "The rest of the states lies in shells that aren't named, such as most elements' outer s, or in no orbital, as between the atoms. Most metals' empty p shells aren't projected on, so their neighbours' counts and shares take in part of that weight.", "The d shell of La is wide enough to take in part of the neighbours' states, so its weight in the filled states can be too high.", "The f shell of La is empty in the free atom, so its count is mixed in from other states, and its weight in the filled states depends much on the projection.", "r²SCAN puts the empty f levels of La too low, so their share of the lowest empty states can be too high.", "These states are calculated without spin–orbit coupling, which would split Te 5p.", "The remaining notes are on the crystal's structure and ground state.", "The gap in r²SCAN+rVV10 is typically 20 to 30% too narrow, by our tests.", "With spin–orbit coupling a gap in r²SCAN+rVV10 is usually too narrow, so it needn't be nearer the real one than the gap without."], "structure": {"cell": {"a": 7.313, "b": 7.621, "c": 9.412, "beta": 107.9}, "sites": [["K", "2a", 0.2486, 0, 0.0608], ["La", "2a", 0.2305, -0.0014, 0.5545], ["Si", "2a", 0.217, 0.4621, 0.3151], ["Te", "2a", 0.0161, 0.7363, 0.275], ["Te", "2a", 0.0346, 0.7242, 0.741], ["Te", "2a", 0.4129, 0.456, 0.1413], ["Te", "2a", 0.4169, 0.4105, 0.5812]], "relaxed_in": "r²SCAN+rVV10", "starting_structure": "a guess, made by putting other elements into another crystal's structure, and relaxing or resizing it with learned potentials"}, "values": {"filled_shells": {"K 3p": {"electrons_per_atom": 6.0, "centre_eV": -13.94, "lower_mark_eV": -14.0, "upper_mark_eV": -13.9}, "La 5d": {"electrons_per_atom": 1.8, "centre_eV": null, "lower_mark_eV": null, "upper_mark_eV": -0.7}, "La 4f": {"electrons_per_atom": 0.2, "centre_eV": -1.03, "lower_mark_eV": -3.8, "upper_mark_eV": -0.3}, "Si 3p": {"electrons_per_atom": 2.5, "centre_eV": null, "lower_mark_eV": null, "upper_mark_eV": -2.3}, "Te 5s": {"electrons_per_atom": 1.8, "centre_eV": -10.36, "lower_mark_eV": -11.8, "upper_mark_eV": -6.5}, "Te 5p": {"electrons_per_atom": 4.5, "centre_eV": -1.8, "lower_mark_eV": -4.2, "upper_mark_eV": -0.5}}, "shares_within_0.3_eV_of_the_valence_band_top_percent": {"Te 5p": 91, "La 5d": 4, "La 4f": 2, "Si 3p": 1, "the rest": 3}, "shares_within_0.3_eV_of_the_conduction_band_bottom_percent": {"La 5d": 35, "Te 5p": 28, "La 4f": 4, "Si 3p": 1, "Te 5s": 1, "the rest": 30}, "shares_of_the_highest_filled_state_percent": {"Te 5p": 89, "La 5d": 5, "La 4f": 2, "Si 3p": 1, "the rest": 3}, "shares_of_the_lowest_empty_state_percent": {"Te 5p": 34, "La 5d": 23, "La 4f": 4, "Te 5s": 2, "Si 3p": 1, "the rest": 36}}, "ground_state": {"method": "r²SCAN+rVV10", "program": "our DFT code", "energy_above_hull_meV_per_atom": 0, "magnetic_order": "none"}, "notes_on_the_results": {"notes": ["Part of La 5d lies far down, among the s bands, which pull its lower mark down to −8.9 eV, and can pull its centre too, which comes out at −2.40 eV, so neither is given as a value.", "Part of Si 3p lies far down, among the s bands, which pull its lower mark down to −10.5 eV, and can pull its centre too, which comes out at −4.90 eV, so neither is given as a value.", "Energies are from the valence-band top, and states are counted down to −12 eV, or −17 for K 3p, La 5d, Si 3p, Te 5s and Te 5p. A shell may have gaps between its marks, so its centre is a mean and needn't be a level. Weight in a distant band can pull a mark far out, and the centre too.", "The highest energy at which K 3p holds most of the states is −13.88 eV, and the next band begins 1.65 eV above that."]}, "run_times": {"this_property": ["Our DFT code, r²SCAN+rVV10 single point with density of states (14 atoms, 48 k-points, 448-point k-mesh for the density of states): 97 s on 16 vCPUs (AMD EPYC)."]}}